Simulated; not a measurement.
{"series": "Adsorption of aldehydes and ketones on diamond(100)-(2×1), with one H on each dimer atom", "what_changes": "the groups on the carbonyl", "about": "These values are gathered from the members' own records, and the series may have further members that aren't given here. A pair of members is compared in the methods that have both. The methods disagree on it if two put it in opposite orders, each by more than any stated margin, and it's otherwise too close to tell if one is within that margin. Signs are counted likewise. A percentage is null where the mean size is within the margin. Agreement between methods doesn't show that they're right.", "quantities": [{"quantity": "adsorption energy, in eV", "methods_and_checks": ["Plane-wave PAW DFT, with one adsorbate in a periodic slab's cell. A learned potential proposed the poses, r²SCAN+rVV10 relaxed the best, and the other functionals took its lowest structure, which they relaxed again on metals and left as it was elsewhere, so another form may be lower in them. Each value is for the lowest structure found in which the adsorbate stays whole, counted from the clean slab and the free adsorbate, and is negative for binding. A member that reacted in every start, or in effect in its lowest structure, is missing. Reactions weren't searched for and no barrier was calculated, so a member with no remark on a lower product may be only metastable too. Members can also differ in their cell, as each one's coverage shows, and unlike surfaces in their slab's thickness and in how fully they're ended."], "members": [{"member": "MeCHO", "note": "1.0 per nm²; no bond to the surface; its class is unchecked against measurements", "r²SCAN+rVV10": -0.26, "rev-vdW-DF2": -0.21, "RPBE-D3": -0.24, "HSE06-D3": -0.24, "ωB97M-V": -0.29}, {"member": "acetone", "note": "1.0 per nm²; no bond to the surface; its class is unchecked against measurements", "r²SCAN+rVV10": -0.34, "rev-vdW-DF2": -0.29, "RPBE-D3": -0.31, "HSE06-D3": -0.33, "ωB97M-V": -0.39}, {"member": "butanal", "note": "1.0 per nm²; no bond to the surface; its class is unchecked against measurements", "r²SCAN+rVV10": -0.41, "rev-vdW-DF2": -0.35, "RPBE-D3": -0.39, "HSE06-D3": -0.4, "ωB97M-V": -0.48}, {"member": "benzaldehyde", "note": "1.0 per nm²; no bond to the surface; its class is unchecked against measurements", "r²SCAN+rVV10": -0.55, "rev-vdW-DF2": -0.47, "RPBE-D3": -0.5, "HSE06-D3": -0.55, "ωB97M-V": -0.64}], "agreement": {"margin": 0.05, "all methods": {"on_each_member's_sign": {"agree": 4, "disagree": 0}, "on_each_pair's_order": {"agree": 6, "disagree": 0}}, "rev-vdW-DF2 against r²SCAN+rVV10": {"on_each_member's_sign": {"agree": 4, "disagree": 0}, "on_each_pair's_order": {"agree": 6, "disagree": 0}, "mean_difference": 0.06, "mean_absolute_difference_as_percent_of_the_mean_size": 15.4, "mean_absolute_difference_in_changes_between_members_as_percent_of_their_mean_size": 10.6}, "RPBE-D3 against r²SCAN+rVV10": {"on_each_member's_sign": {"agree": 4, "disagree": 0}, "on_each_pair's_order": {"agree": 6, "disagree": 0}, "mean_difference": 0.03, "mean_absolute_difference_as_percent_of_the_mean_size": 7.7, "mean_absolute_difference_in_changes_between_members_as_percent_of_their_mean_size": 10.6}, "HSE06-D3 against r²SCAN+rVV10": {"on_each_member's_sign": {"agree": 4, "disagree": 0}, "on_each_pair's_order": {"agree": 6, "disagree": 0}, "mean_difference": 0.01, "mean_absolute_difference_as_percent_of_the_mean_size": 2.6, "mean_absolute_difference_in_changes_between_members_as_percent_of_their_mean_size": 6.4}, "ωB97M-V against r²SCAN+rVV10": {"on_each_member's_sign": {"agree": 4, "disagree": 0}, "on_each_pair's_order": {"agree": 6, "disagree": 0}, "mean_difference": -0.06, "mean_absolute_difference_as_percent_of_the_mean_size": 15.4, "mean_absolute_difference_in_changes_between_members_as_percent_of_their_mean_size": 21.3}}}]}